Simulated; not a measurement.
{"reaction": "Rh(acac)(CO) + NH3 → RhH(acac)(NH2)(CO)", "what": "Oxidative addition in the gas: the metal inserts into the N–H bond of NH3.", "abbreviations": {"acac": "acetylacetonate, C5H7O2"}, "about": "One reaction of two uncharged molecules in the gas. The first is a precursor for atomic layer or chemical vapour deposition, a fragment of one or the product of its earlier exchanges, and the other a co-reactant, etchant, by-product or radical that it may meet. Such reactions run where doses overlap, and are only analogues of those on a surface. The reaction was listed by rule, so the same pair may react faster in another way, and its molecules may never have been made. Each is taken as a monomer, though some, such as BH3 and many of Al's, dimerise. Formulas show which atoms are joined, and no multiple bonds.", "method": {"program": "PySCF 2.15.1, in Gaussian basis sets with density fitting. Elements beyond Kr have scalar-relativistic core potentials, and lighter ones no relativity.", "search": "The learned potential OrbMol-v2 searched each molecule's shapes, conformers and spins. It sought the path from random guesses with the bonds half made, and by drawing the free molecules together, and followed each saddle down on both sides. Isomers of one complex are taken to interconvert freely.", "structures": "The lowest few forms of each molecule and the lowest path's saddles were relaxed in ωB97X-D3(BJ), in def2-TZVP with def2-SVP on C and H. So were that path's intermediates, and the reactants' complex and the deepest one where the potential binds them by over 34 kJ/mol, in one whole spin. That functional also gave the harmonic vibrations (by finite differences), the dipoles, the Mayer bond orders and the Hirshfeld charges, whose free atoms are spherical, spin-restricted Hartree–Fock ones.", "energies": "Single points on those structures in def2-TZVPD, with no counterpoise correction. ωB97M-V is the main method, and each molecule has the spin that is lowest in it. Open shells are unrestricted, and so is a singlet saddle, pair's complex or molecule with a partly filled d shell, where ωB97X-D3(BJ) finds that lower. Those states were tested for stability only in that functional, from which the others start. The d⁰ molecules of Cr, Ru and Os were tested too, unless a doubt says otherwise, but are taken as open shells only where all four functionals prefer that by 8 kJ/mol or more, since exact exchange favours it. Other singlet molecules are restricted and untested. r²SCAN has no exact exchange, and usually puts barriers too low. Spin–orbit coupling is left out, but for the levels of free O, OH and halogen atoms, which are from separate first-order PBE0 runs in our DFT code.", "thermal_terms": "Ideal gases at 1 bar, of rigid rotors with unscaled harmonic vibrations, each in one conformer. The entropy of modes under about 100 cm⁻¹ is damped by Grimme's formula. All the methods share these terms.", "rates": "Transition-state theory from the free reactants over each saddle, with Eckart's tunnelling. That is in series with their meeting, as hard spheres 5 Å across, and with the products' parting, by detailed balance with such a meeting (or for a single product, with its falling apart at kT/h). They're forward rates, in the limit of high pressure, with any complex in a steady state. An error of 10 kJ/mol changes one eightfold at 300 °C. The shared entropies' error can be tenfold too, and isn't in the spread."}, "known_errors": ["Against measurements on small molecules, ωB97M-V missed three of our five marks. Its reaction enthalpies are off by 7 kJ/mol on average (8%) in 27 cases with no transition metal, which passed, and by 20 (24%) in 14 with one, which missed. Its 16 rates of abstraction are off threefold on average, which passed. Its 12 other rates are off twentyfold, and their changes between like cases by 106%, which missed. The worst are its only two of transition metals: Ti(NMe2)4 with NH3 is ten million times too slow, for no known reason, and Fe(CO)4 with H2, which changes spin, 20,000 times too fast. Its 20 activation energies are off by 7 kJ/mol (42%), which missed. In that order CCSD(T), which lacks that Ti case, is off by 6%, 16%, elevenfold, eightfold and 21%. Four more cases have no calculated rate. Nearly all the rates are of silanes and germanes, and none is of Mo, W, Ru, Rh or Ir, nor of an exchange between centres, a silylation, an addition to an oxo or a transfer of O.", "In 47 random cases with a rate, most of them small, a separate search from other random starts gave one over ten times higher in 1 (2%), by 300,000 times, and over ten times lower in 2.", "DFT refines only the potential's lowest saddle for a stage, unless that fails. "], "molecules": {"Rh(acac)(CO)": {"spin": "singlet", "other_spins_over_it_kJ_mol": {"triplet": {"ωB97M-V": 34.5, "PW6B95-D3(BJ)": 41.9, "PBE0-D3(BJ)": 36.0, "r²SCAN-D4": 41.9}}, "charges_e": ["Rh +0.26"], "dipole_D": 2.96, "symmetry_number": 1}, "NH3": {"spin": "singlet", "reacting_bonds": ["N–H 1.01 Å, order 1.00"], "charges_e": ["N -0.33"], "dipole_D": 1.7, "symmetry_number": 3}, "RhH(acac)(NH2)(CO)": {"spin": "singlet", "reacting_bonds": ["Rh–N 1.94 Å, order 1.07", "Rh–H 1.50 Å, order 0.96"], "charges_e": ["Rh +0.43"], "dipole_D": 2.56, "symmetry_number": 1}}, "the_parted_bond_in_the_product": "N–H 2.70 Å, order 0.04", "reaction_enthalpy_at_298_K_kJ_mol": {"ωB97M-V": -28.4, "PW6B95-D3(BJ)": -22.0, "PBE0-D3(BJ)": -33.6, "r²SCAN-D4": -63.0, "range": "41.0 kJ/mol, 112% of their mean size", "signs": "agree"}, "of_which_zero_point_kJ_mol": 1.8, "reaction_entropy_at_298_K_J_mol_K": -150.8, "ωB97M-V_reaction_free_energy_at_1_bar_kJ_mol": {"100 °C": 28.0, "200 °C": 43.1, "300 °C": 58.0, "400 °C": 72.7}, "paths": [{"whole_spin": "singlet", "tries": 264, "path": "The lowest found. A lower one may exist.", "stages": [{"saddle_between": "the reactants' complex and the product, by descents on the potential, whose saddle is like this one", "imaginary_mode_cm-1": "888i", "enthalpy_over_the_free_reactants_at_298_K_kJ_mol": {"ωB97M-V": 1.9, "PW6B95-D3(BJ)": 5.1, "PBE0-D3(BJ)": -7.3, "r²SCAN-D4": -32.4, "range": "37.5 kJ/mol, 321% of their mean size", "signs": "differ"}, "of_which_zero_point_kJ_mol": -1.5, "entropy_at_298_K_J_mol_K": -154.0, "parting": ["N–H 1.65 Å, order 0.35"], "forming": ["Rh–N 2.00 Å, order 0.77", "Rh–H 1.54 Å, order 0.72"], "charge_on_the_first_reactants_atoms_e": 0.12, "structure_Å": "Rh 0.00 0.00 0.00; C 1.08 -0.89 4.08; H 2.16 -0.94 3.91; H 0.78 -1.67 4.79; H 0.86 0.10 4.53; C 0.35 -1.00 2.76; O 0.69 -0.12 1.90; C -0.61 -2.00 2.59; H -0.80 -2.67 3.43; C -1.39 -2.20 1.43; C -2.43 -3.30 1.42; H -2.47 -3.85 2.36; H -2.20 -3.99 0.59; H -3.41 -2.86 1.21; O -1.31 -1.54 0.35; C -0.58 0.15 -1.75; O -0.93 0.25 -2.83; N 1.16 1.63 -0.14; H 1.61 1.90 -1.01; H 1.86 1.65 0.60; H 1.44 0.05 -0.53"}], "lowest_complexes_found": [{"what": "the reactants' complex", "enthalpy_over_the_free_reactants_at_298_K_kJ_mol": {"ωB97M-V": -156.0, "PW6B95-D3(BJ)": -152.9, "PBE0-D3(BJ)": -160.6, "r²SCAN-D4": -165.9, "range": "13.0 kJ/mol, 8% of their mean size", "signs": "agree"}, "entropy_at_298_K_J_mol_K": -151.3, "parting": ["N–H 1.02 Å, order 0.96"], "forming": ["Rh–N 2.09 Å, order 0.54", "Rh–H 2.53 Å, order 0.00"], "charge_on_the_first_reactants_atoms_e": -0.23}]}], "rates": {"°C": [100, 200, 300, 400], "log10_rate_constant_cm3_per_molecule_and_s": {"ωB97M-V": [-14.5, -14.3, -14.2, -14.0], "PW6B95-D3(BJ)": [-15.0, -14.7, -14.5, -14.3], "PBE0-D3(BJ)": [-13.4, -13.5, -13.4, -13.4], "r²SCAN-D4": [-10.0, -10.7, -11.2, -11.4], "range": [5.0, 4.0, 3.3, 2.9]}, "ωB97M-V_log10_chance_per_collision": [-5.3, -5.1, -5.0, -4.9], "ωB97M-V_limited_at_300_°C_by": "a saddle", "ωB97M-V_tunnelling_factor_at_the_highest_saddle": [1.6, 1.3, 1.2, 1.2]}, "doubts": ["A single product has to lose its energy in collisions, so at a reactor's low pressure the rate can be far lower, or the product may fall apart in another way.", "Some of these results are doubtful; see the notes after them."], "notes_on_the_results": {"doubts": ["In ωB97X-D3(BJ) RhH(acac)(NH2)(CO) has a singlet form at least 141 kJ/mol lower, in which a new H–N bond has formed and a ligand has left the Rh, so it may not last.", "At 100 °C and 1 bar a complex's free energy in ωB97M-V is 99 kJ/mol under both the free reactants' and the products'. So once collisions have cooled it the pair can be held there, and the products may come far more slowly than this rate, which counts only free reactants."]}, "run_times": ["search over shapes, conformers and spins, with the learned potential OrbMol-v2, 3 runs (4 to 21 atoms): 12 to 88 s each on 4 vCPUs (AMD EPYC, Intel Xeon).", "ωB97X-D3(BJ) relaxations and vibrations, and single points in four functionals, in PySCF (17 atoms): 3,216 s on 8 vCPUs (AMD EPYC).", "ωB97X-D3(BJ) relaxations and vibrations, and single points in four functionals, in PySCF (4 atoms): 16 s on 4 vCPUs (AMD EPYC).", "ωB97X-D3(BJ) relaxations and vibrations, and single points in four functionals, in PySCF (21 atoms): 2,464 s on 16 vCPUs (AMD EPYC).", "search for a reaction's path, with the learned potential OrbMol-v2, 3 runs (21 atoms): 312 to 618 s each on 16 vCPUs (AMD EPYC, Intel Xeon).", "ωB97X-D3(BJ) saddle search and vibrations, and single points in four functionals, in PySCF (21 atoms): 1,034 s on 16 vCPUs (AMD EPYC).", "ωB97X-D3(BJ) relaxation of a complex, its vibrations, and single points in four functionals, in PySCF (21 atoms): 1,460 s on 16 vCPUs (AMD EPYC)."]}